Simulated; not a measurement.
{"series": "Adsorption of MoCl5 on H-ended Si", "what_changes": "the face", "about": "These values are gathered from the members' own records, and the series may have further members that aren't given here. A pair of members is compared in the methods that have both. The methods disagree on it if two put it in opposite orders, each by more than any stated margin, and it's otherwise too close to tell if one is within that margin. Signs are counted likewise. A percentage is null where the mean size is within the margin. Agreement between methods doesn't show that they're right.", "quantities": [{"quantity": "adsorption energy, in eV", "methods_and_checks": ["Plane-wave PAW DFT, with one adsorbate in a periodic slab's cell. A learned potential proposed the poses, r²SCAN+rVV10 relaxed the best, and the other functionals took its lowest structure, which they relaxed again on metals and left as it was elsewhere, so another form may be lower in them. Each value is for the lowest structure found in which the adsorbate stays whole, counted from the clean slab and the free adsorbate, and is negative for binding. A member that reacted in every start, or in effect in its lowest structure, is missing. Reactions weren't searched for and no barrier was calculated, so a member with no remark on a lower product may be only metastable too. Members can also differ in their cell, as each one's coverage shows, and unlike surfaces in their slab's thickness and in how fully they're ended."], "members": [{"member": "Si(100)-(2×1), with one H on each dimer atom", "note": "0.8 per nm²; Mo bonded to the surface's H at 1.96 Å; its class is unchecked against measurements; its own record has a doubt", "r²SCAN+rVV10": -0.74, "rev-vdW-DF2": -0.72, "RPBE-D3": -0.73, "HSE06-D3": -1.0}, {"member": "Si(110), with one H on each top Si atom", "note": "0.8 per nm²; no bond to the surface; on a denser k-mesh than usual; this state may have a partly filled band, so its energy may depend more than usual on the coverage; its class is unchecked against measurements; its own record has a doubt", "r²SCAN+rVV10": -0.55, "rev-vdW-DF2": -0.53, "RPBE-D3": -0.57}, {"member": "Si(111), with one H on each top Si atom", "note": "0.9 per nm²; no bond to the surface; its class is unchecked against measurements; its own record has a doubt", "r²SCAN+rVV10": -0.5, "rev-vdW-DF2": -0.49, "RPBE-D3": -0.56, "HSE06-D3": -0.59}], "agreement": {"margin": 0.05, "all methods": {"on_each_member's_sign": {"agree": 3, "disagree": 0}, "on_each_pair's_order": {"agree": 2, "disagree": 0, "too_close_to_tell": 1}}, "rev-vdW-DF2 against r²SCAN+rVV10": {"on_each_member's_sign": {"agree": 3, "disagree": 0}, "on_each_pair's_order": {"agree": 2, "disagree": 0, "too_close_to_tell": 1}, "mean_difference": 0.0167, "mean_absolute_difference_as_percent_of_the_mean_size": 2.8, "mean_absolute_difference_in_changes_between_members_as_percent_of_their_mean_size": 4.2}, "RPBE-D3 against r²SCAN+rVV10": {"on_each_member's_sign": {"agree": 3, "disagree": 0}, "on_each_pair's_order": {"agree": 2, "disagree": 0, "too_close_to_tell": 1}, "mean_difference": -0.0233, "mean_absolute_difference_as_percent_of_the_mean_size": 5.0, "mean_absolute_difference_in_changes_between_members_as_percent_of_their_mean_size": 29.2}, "HSE06-D3 against r²SCAN+rVV10": {"on_each_member's_sign": {"agree": 2, "disagree": 0}, "on_each_pair's_order": {"agree": 1, "disagree": 0}, "mean_difference": -0.175, "mean_absolute_difference_as_percent_of_the_mean_size": 28.2, "mean_absolute_difference_in_changes_between_members_as_percent_of_their_mean_size": 70.8}}}]}